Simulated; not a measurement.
{"material": "P2/c YTaO₄(001) on Fm-3m CdF₂(110)", "family": "junctions of semiconductors and insulators", "design": {"substrate": "CdF2", "film": "YTaO4", "fit": 1}, "method": "One abrupt interface between two stoichiometric slabs in vacuum, at 0 K, with the film strained to the substrate. Indices are on the axes of each space group's standard setting. Each crystal was relaxed beforehand in r²SCAN+rVV10 in VASP. The learned potential PET-MAD ranked its faces and endings, and with D3 chose the arrangement, and but for magnetic metals and some other magnets set the film's thinning and inner displacements and each slab's far face, which DFT holds as they are. r²SCAN+rVV10 in our DFT code (PAW, 480 eV, dipole correction) relaxed up to 6 Å on each side of the interface, and the same atoms of each slab alone, for up to three pairs of endings. The values are those of the pair with the highest work of separation less the cost of its two cuts, which is the potential's less what the bare slabs gain in DFT. Band edges are those of the unstrained bulk crystals in HSE06, plus any spin–orbit shift from r²SCAN in VASP, lined up by the atoms' potentials in each slab's middle, and followed to the interface along any field there.", "check_against_measurements": {"summary": "The valence offsets were compared with published measurements on 103 pairs, whatever face was measured, and the conduction offsets on 40, many of them derived from measured gaps. They were 0.91 and 0.93 eV off (root mean square). Half of the valence offsets were within 0.38 eV, but 19 missed by over 1 eV, and the worst by 3.9 eV. Sorted afterwards, those with a face that is said to be made neutral by a partly filled plane, or with a warning of a field, did no better than predicting no change, and those with a gap of over 6 eV were about 1.2 eV off. The work and the dipole are unchecked. About a fifth of the library was added after this comparison: most of its magnets, ordered alloys and semimetals, every crystal of over 24 atoms, and those with Pr, Nd or a noble gas.", "properties": {"valence offset": {"bar": "missed, with a mean error in a change of 0.92 eV, against a bar of 0.35 and 1.76 for predicting no change", "least_change_taken_as_resolved": "0.95 eV"}, "conduction offset": {"bar": "missed, with a mean error in a change of 0.70 eV, against a bar of 0.35 and 1.42 for predicting no change", "least_change_taken_as_resolved": "0.95 eV"}}}, "known_limit": "Our DFT code often warns that a k-mesh, which is shifted off Γ, lacks the crystal's symmetry. For 107 bulk crystals with that warning, the HSE06 gaps were within 0.1 eV of VASP's. Its effect on the slabs is untested.", "warnings": ["Nothing tests how far the two crystals would react in time, or whether this interface could be grown. Other faces, endings or oxygen contents can give very different values."], "caution": "Some of these results are doubtful; see the notes after them.", "substrate": {"formula": "CdF2", "space_group": "Fm-3m", "lattice_lengths_A": [5.378, 5.378, 5.378], "face": "(110)", "cells_in_the_ending": 1, "outer_planes_before_relaxing": "CdF₂, CdF₂ at 1.9 Å", "on_the_relaxed_bare_face": "each element's outermost atom lies at a depth of 0.0 Å for F and 0.2 Å for Cd", "hse06_gap_eV": 5.22, "r2scan_rvv10_gap_without_spin_orbit_coupling_eV": 3.74, "spin_orbit_coupling_included": true, "bare_ionisation_energy_eV": 8.98, "bare_electron_affinity_eV": 3.76}, "film": {"formula": "YTaO4", "space_group": "P2/c", "lattice_lengths_A": [5.108, 5.432, 5.293], "face": "(001)", "cells_in_the_ending": 1, "outer_planes_before_relaxing": "O, O at 0.5 Å, YTa at 1.3 Å, O at 2.1 Å (the cut goes through a plane of O₂, and leaves it partly filled, with O)", "on_the_relaxed_bare_face": "each element's outermost atom lies at a depth of 0.0 Å for O, 1.0 Å for Y and 1.1 Å for Ta", "note": "The lattice lengths are the unstrained crystal's, and the bare levels the strained film's.", "hse06_gap_eV": 5.63, "r2scan_rvv10_gap_without_spin_orbit_coupling_eV": 4.56, "spin_orbit_coupling_included": true, "bare_ionisation_energy_eV": 8.61, "bare_electron_affinity_eV": 2.98}, "fit": "3 cells of YTaO₄(001) on 4 of CdF₂(110), with [010] along [001], in 81.8 Å² and 246 atoms; the film is strained by −0.7% and −1.0% in the plane and +0.7% along its normal", "values": {"valence_offset_eV": 2.0, "conduction_offset_eV": 2.41, "work_of_separation_J_per_m2": 1.41, "shortest_distance_across_A": 2.11, "interface_dipole_eV": 1.63, "alignment": "staggered (type II), with the lower conduction edge in CdF₂ and the higher valence edge in YTaO₄"}, "standard_errors": {}, "definitions": {"valence_offset_eV": "The film's valence edge less the substrate's.", "conduction_offset_eV": "The film's conduction edge less the substrate's.", "work_of_separation_J_per_m2": "The energy to part the interface into two relaxed slabs, with the film still strained.", "shortest_distance_across_A": "The shortest distance between an atom of the substrate and one of the film.", "interface_dipole_eV": "How far joining raises the film's levels against the substrate's, from where a common vacuum level puts them."}, "search": ["the learned potential PET-MAD, with D3's dispersion, relaxed 32 placings, and has a work of separation of 1.49 J/m² for this one", "CdF₂ ends, before relaxing and in one cell of its face, in CdF₂, CdF₂ at 1.9 Å", "YTaO₄ ends, before relaxing and in one cell of its face, in O, O at 0.5 Å, YTa at 1.3 Å, O at 2.1 Å (the cut goes through a plane of O₂, and leaves it partly filled, with O)"], "other_endings": [], "bonding": "shortest distance across 2.11 Å (O–Cd, the film's atom first); contacts within 1.17 times their covalent radii and 0.7 Å of both atoms' shortest: O–Cd 7.3 per nm² at 2.11–2.32 Å, Y–F 7.3 per nm² at 2.21–2.54 Å, Ta–F 2.4 per nm² at 2.24–2.36 Å", "structure": {"cell_A": [[0.0, 5.378, 0.0], [-15.213, 0.0, 0.0], [0.0, 0.0, 50.4]], "symbols": "Cd F F Cd F F Cd F F Cd F F Cd F F Cd F F Cd F F Cd F F Cd F F Cd F F Cd F F Cd F F Cd F F Cd F F Cd F F Cd F F Cd F F Cd F F Cd F F Cd F F Cd F F Cd F F Cd F F Cd F F Cd F F Cd F F Cd F F Cd F F Cd F F Cd F F Cd F F Cd F F Cd F F Cd F F Cd F F Cd F F Cd F F Cd F F Cd F F Cd F F O O Y Ta O O O O Y Ta O O O O Y Ta O O O O Y Ta O O O O Y Ta O O O O Y Ta O O O O Y Ta O O O O Y Ta O O O O Y Ta O O O O Y Ta O O O O Y Ta O O O O Y Ta O O O O Y Ta O O O O Y Ta O O O O Y Ta O O O O Y Ta O O O O Y Ta O O O O Y Ta O O O O Y Ta O O O O Y Ta O O O O Y Ta O O", "substrate_atoms": 120, "positions_from_the_learned_potential_A": [[-9.51, 2.69, 7.09], [-11.41, 3.96, 6.9], [-11.41, 1.42, 6.9], [-11.41, 5.38, 8.74], [-9.51, 1.32, 8.88], [-9.51, 4.06, 8.88], [-9.51, 2.69, 10.76], [-11.41, 4.03, 10.72], [-11.41, 1.34, 10.72], [-11.41, 5.38, 12.63], [-9.51, 1.34, 12.63], [-9.51, 4.03, 12.63], [-9.51, 2.69, 14.53], [-11.41, 4.03, 14.53], [-11.41, 1.34, 14.53], [-11.41, 0.0, 16.43], [-9.51, 1.34, 16.43], [-9.51, 4.03, 16.43], [-9.51, 2.69, 18.33], [-11.41, 4.03, 18.33], [-11.41, 1.34, 18.33], [-11.37, 5.33, 20.17], [-9.5, 1.33, 20.24], [-9.49, 4.02, 20.33], [-9.3, 2.59, 22.13], [-11.4, 3.22, 22.23], [-12.98, 0.38, 22.68], [-11.5, 4.71, 23.86], [-10.05, 0.42, 22.61], [-9.46, 3.41, 24.31], [-5.7, 2.69, 7.09], [-7.61, 3.96, 6.9], [-7.6, 1.42, 6.9], [-7.61, 5.38, 8.74], [-5.7, 1.32, 8.88], [-5.71, 4.06, 8.88], [-5.71, 2.69, 10.76], [-7.61, 4.03, 10.72], [-7.61, 1.34, 10.72], [-7.61, 5.38, 12.63], [-5.7, 1.34, 12.63], [-5.7, 4.03, 12.63], [-5.7, 2.69, 14.53], [-7.61, 4.03, 14.53], [-7.61, 1.34, 14.53], [-7.61, 0.0, 16.43], [-5.7, 1.34, 16.43], [-5.7, 4.03, 16.43], [-5.7, 2.69, 18.33], [-7.61, 4.03, 18.33], [-7.61, 1.34, 18.33], [-7.58, 5.37, 20.21], [-5.76, 1.36, 20.29], [-5.78, 4.02, 20.24], [-5.67, 2.75, 22.25], [-7.54, 4.05, 22.3], [-7.44, 1.34, 22.38], [-8.25, 0.0, 24.04], [-7.16, 1.65, 25.23], [-4.77, 3.52, 24.48], [-1.9, 2.69, 7.09], [-3.81, 3.96, 6.9], [-3.8, 1.42, 6.9], [-3.8, 5.38, 8.74], [-1.9, 1.32, 8.88], [-1.9, 4.06, 8.88], [-1.9, 2.69, 10.76], [-3.8, 4.03, 10.72], [-3.8, 1.34, 10.72], [-3.8, 5.38, 12.63], [-1.9, 1.34, 12.63], [-1.9, 4.03, 12.63], [-1.9, 2.69, 14.53], [-3.8, 4.03, 14.53], [-3.8, 1.34, 14.53], [-3.8, 0.0, 16.43], [-1.9, 1.34, 16.43], [-1.9, 4.03, 16.43], [-1.9, 2.69, 18.33], [-3.8, 4.03, 18.33], [-3.8, 1.34, 18.33], [-3.84, 0.02, 20.19], [-1.97, 1.36, 20.25], [-1.95, 4.03, 20.22], [-2.02, 2.73, 22.16], [-3.95, 4.08, 22.05], [-3.9, 1.38, 22.2], [-3.56, 5.37, 23.98], [-2.43, 2.01, 24.43], [-1.75, 4.77, 23.02], [-13.31, 2.69, 7.09], [-0.0, 3.96, 6.9], [-15.21, 1.42, 6.9], [-0.0, 5.38, 8.74], [-13.31, 1.32, 8.88], [-13.31, 4.06, 8.88], [-13.31, 2.69, 10.76], [-0.0, 4.03, 10.72], [-0.0, 1.34, 10.72], [0.0, 5.38, 12.63], [-13.31, 1.34, 12.63], [-13.31, 4.03, 12.63], [-13.31, 2.69, 14.53], [0.0, 4.03, 14.53], [0.0, 1.34, 14.53], [0.0, 0.0, 16.43], [-13.31, 1.34, 16.43], [-13.31, 4.03, 16.43], [-13.31, 2.69, 18.33], [0.0, 4.03, 18.33], [0.0, 1.34, 18.33], [-0.07, 0.01, 20.16], [-13.27, 1.24, 20.19], [-13.13, 3.95, 20.23], [-13.46, 2.52, 22.03], [-15.05, 3.97, 21.85], [-0.19, 1.4, 22.12], [-14.96, 5.27, 23.72], [-12.32, 1.27, 25.27], [-13.94, 3.33, 24.25], [-3.46, 1.28, 43.5], [-6.52, 4.27, 43.35], [-5.06, 2.68, 42.43], [-7.62, 0.07, 42.46], [-3.86, 4.33, 41.69], [-6.3, 1.04, 41.37], [-3.68, 1.55, 40.88], [-6.28, 3.59, 40.65], [-4.89, 5.25, 39.8], [-7.44, 2.39, 39.79], [-3.51, 3.6, 38.97], [-6.1, 1.59, 38.59], [-3.4, 1.0, 38.34], [-5.98, 4.39, 37.95], [-4.61, 2.71, 37.14], [-7.14, 0.23, 37.14], [-8.3, 4.39, 36.33], [-5.82, 0.95, 35.87], [-8.17, 1.61, 35.76], [-5.69, 3.55, 35.31], [-4.31, 5.23, 34.5], [-6.84, 2.33, 34.49], [-8.0, 3.55, 33.68], [-5.52, 1.61, 33.23], [-7.87, 0.95, 33.12], [-5.39, 4.39, 32.66], [-4.01, 2.71, 31.85], [-6.54, 0.23, 31.85], [-7.7, 4.39, 31.03], [-5.2, 0.96, 30.63], [-7.56, 1.61, 30.47], [-5.07, 3.56, 30.01], [-3.75, 5.25, 29.15], [-6.26, 2.37, 29.18], [-7.42, 3.57, 28.35], [-4.96, 1.57, 28.0], [-7.34, 0.99, 27.81], [-4.84, 4.31, 27.34], [-3.59, 2.73, 26.27], [-6.03, 0.16, 26.57], [-7.21, 4.39, 25.7], [-4.78, 0.97, 25.44], [-8.53, 1.28, 43.5], [-11.6, 4.27, 43.35], [-10.13, 2.68, 42.43], [-12.69, 0.07, 42.46], [-8.93, 4.33, 41.69], [-11.38, 1.04, 41.37], [-8.76, 1.55, 40.88], [-11.35, 3.59, 40.65], [-9.96, 5.25, 39.8], [-12.51, 2.39, 39.79], [-8.58, 3.6, 38.97], [-11.17, 1.59, 38.59], [-8.47, 1.0, 38.34], [-11.05, 4.39, 37.95], [-9.68, 2.71, 37.14], [-12.21, 0.23, 37.14], [-13.37, 4.39, 36.33], [-10.89, 0.95, 35.87], [-13.24, 1.61, 35.76], [-10.76, 3.55, 35.31], [-9.38, 5.23, 34.5], [-11.91, 2.33, 34.49], [-13.07, 3.55, 33.68], [-10.59, 1.61, 33.23], [-12.94, 0.95, 33.12], [-10.46, 4.39, 32.66], [-9.08, 2.71, 31.85], [-11.61, 0.23, 31.85], [-12.77, 4.39, 31.03], [-10.27, 0.97, 30.64], [-12.64, 1.61, 30.49], [-10.18, 3.56, 30.06], [-8.77, 5.25, 29.22], [-11.35, 2.38, 29.22], [-12.53, 3.54, 28.39], [-10.02, 1.57, 28.04], [-12.41, 0.97, 27.84], [-9.85, 4.33, 27.48], [-8.61, 2.7, 26.51], [-11.04, 0.15, 26.68], [-11.96, 4.1, 25.85], [-9.81, 0.88, 25.47], [-13.6, 1.28, 43.5], [-1.45, 4.27, 43.35], [-15.21, 2.68, 42.43], [-2.55, 0.07, 42.46], [-14.0, 4.33, 41.69], [-1.23, 1.04, 41.37], [-13.83, 1.55, 40.88], [-1.21, 3.59, 40.65], [-15.03, 5.25, 39.8], [-2.37, 2.39, 39.79], [-13.65, 3.6, 38.97], [-1.03, 1.59, 38.59], [-13.54, 1.0, 38.34], [-0.91, 4.39, 37.95], [-14.75, 2.71, 37.14], [-2.07, 0.23, 37.14], [-3.22, 4.39, 36.33], [-0.75, 0.95, 35.87], [-3.09, 1.61, 35.76], [-0.62, 3.55, 35.31], [-14.45, 5.23, 34.5], [-1.77, 2.33, 34.49], [-2.92, 3.55, 33.68], [-0.45, 1.61, 33.23], [-2.79, 0.95, 33.12], [-0.32, 4.39, 32.66], [-14.15, 2.71, 31.85], [-1.47, 0.23, 31.85], [-2.63, 4.39, 31.03], [-0.14, 0.97, 30.66], [-2.51, 1.63, 30.4], [-0.03, 3.55, 30.02], [-13.87, 5.22, 29.21], [-1.22, 2.41, 29.15], [-2.23, 3.74, 28.27], [-15.11, 1.48, 28.09], [-2.33, 1.14, 27.69], [-14.9, 4.24, 27.31], [-13.63, 2.59, 26.47], [-1.02, 0.05, 26.72], [-2.16, 4.47, 25.66], [-15.21, 1.05, 25.52]], "relaxed_positions_A": [[-9.51, 2.69, 7.09], [-11.41, 3.96, 6.9], [-11.41, 1.42, 6.9], [-11.41, 5.38, 8.74], [-9.51, 1.32, 8.88], [-9.51, 4.06, 8.88], [-9.51, 2.69, 10.76], [-11.41, 4.03, 10.72], [-11.41, 1.34, 10.72], [-11.41, 5.38, 12.63], [-9.51, 1.34, 12.63], [-9.51, 4.03, 12.63], [-9.51, 2.69, 14.53], [-11.41, 4.03, 14.53], [-11.41, 1.34, 14.53], [-11.41, 0.0, 16.43], [-9.51, 1.34, 16.43], [-9.51, 4.03, 16.43], [-9.51, 2.69, 18.33], [-11.41, 4.03, 18.33], [-11.41, 1.34, 18.33], [-11.37, 5.31, 20.25], [-9.5, 1.34, 20.21], [-9.47, 4.02, 20.3], [-9.31, 2.58, 22.11], [-11.4, 3.27, 22.11], [-12.97, 0.35, 22.59], [-11.53, 4.69, 23.84], [-10.12, 0.42, 22.53], [-9.48, 3.42, 24.23], [-5.7, 2.69, 7.09], [-7.61, 3.96, 6.9], [-7.6, 1.42, 6.9], [-7.61, 5.38, 8.74], [-5.7, 1.32, 8.88], [-5.71, 4.06, 8.88], [-5.71, 2.69, 10.76], [-7.61, 4.03, 10.72], [-7.61, 1.34, 10.72], [-7.61, 5.38, 12.63], [-5.7, 1.34, 12.63], [-5.7, 4.03, 12.63], [-5.7, 2.69, 14.53], [-7.61, 4.03, 14.53], [-7.61, 1.34, 14.53], [-7.61, 0.0, 16.43], [-5.7, 1.34, 16.43], [-5.7, 4.03, 16.43], [-5.7, 2.69, 18.33], [-7.61, 4.03, 18.33], [-7.61, 1.34, 18.33], [-7.56, 5.38, 20.24], [-5.75, 1.37, 20.26], [-5.79, 4.02, 20.23], [-5.68, 2.74, 22.38], [-7.53, 4.04, 22.29], [-7.45, 1.31, 22.31], [-8.28, 0.01, 24.02], [-7.17, 1.67, 25.13], [-4.79, 3.51, 24.45], [-1.9, 2.69, 7.09], [-3.81, 3.96, 6.9], [-3.8, 1.42, 6.9], [-3.8, 5.38, 8.74], [-1.9, 1.32, 8.88], [-1.9, 4.06, 8.88], [-1.9, 2.69, 10.76], [-3.8, 4.03, 10.72], [-3.8, 1.34, 10.72], [-3.8, 5.38, 12.63], [-1.9, 1.34, 12.63], [-1.9, 4.03, 12.63], [-1.9, 2.69, 14.53], [-3.8, 4.03, 14.53], [-3.8, 1.34, 14.53], [-3.8, 0.0, 16.43], [-1.9, 1.34, 16.43], [-1.9, 4.03, 16.43], [-1.9, 2.69, 18.33], [-3.8, 4.03, 18.33], [-3.8, 1.34, 18.33], [-3.85, 0.02, 20.22], [-1.97, 1.37, 20.24], [-1.95, 4.03, 20.19], [-2.02, 2.73, 22.16], [-3.96, 4.05, 22.02], [-3.93, 1.35, 22.17], [-3.55, 5.36, 23.96], [-2.43, 2.04, 24.35], [-1.76, 4.84, 22.92], [-13.31, 2.69, 7.09], [-0.0, 3.96, 6.9], [-15.21, 1.42, 6.9], [-0.0, 5.38, 8.74], [-13.31, 1.32, 8.88], [-13.31, 4.06, 8.88], [-13.31, 2.69, 10.76], [-0.0, 4.03, 10.72], [-0.0, 1.34, 10.72], [0.0, 5.38, 12.63], [-13.31, 1.34, 12.63], [-13.31, 4.03, 12.63], [-13.31, 2.69, 14.53], [0.0, 4.03, 14.53], [0.0, 1.34, 14.53], [0.0, 0.0, 16.43], [-13.31, 1.34, 16.43], [-13.31, 4.03, 16.43], [-13.31, 2.69, 18.33], [0.0, 4.03, 18.33], [0.0, 1.34, 18.33], [-0.07, 0.0, 20.18], [-13.26, 1.26, 20.16], [-13.18, 3.98, 20.19], [-13.45, 2.5, 22.03], [-15.07, 3.93, 21.83], [-0.17, 1.38, 22.09], [-14.97, 5.25, 23.7], [-12.34, 1.24, 25.18], [-13.89, 3.33, 24.18], [-3.46, 1.29, 43.46], [-6.53, 4.28, 43.31], [-5.07, 2.68, 42.39], [-7.62, 0.08, 42.41], [-3.86, 4.33, 41.65], [-6.31, 1.04, 41.33], [-3.69, 1.55, 40.84], [-6.28, 3.59, 40.6], [-4.89, 5.25, 39.76], [-7.44, 2.39, 39.74], [-3.51, 3.61, 38.93], [-6.1, 1.59, 38.54], [-3.4, 1.0, 38.3], [-5.99, 4.39, 37.91], [-4.61, 2.71, 37.1], [-7.14, 0.23, 37.1], [-8.3, 4.39, 36.28], [-5.82, 0.96, 35.83], [-8.17, 1.61, 35.72], [-5.69, 3.55, 35.26], [-4.31, 5.23, 34.45], [-6.85, 2.34, 34.45], [-8.0, 3.55, 33.64], [-5.52, 1.61, 33.18], [-7.87, 0.95, 33.07], [-5.39, 4.39, 32.62], [-4.01, 2.71, 31.8], [-6.55, 0.23, 31.8], [-7.7, 4.39, 30.99], [-5.21, 0.97, 30.57], [-7.57, 1.62, 30.4], [-5.08, 3.57, 29.95], [-3.74, 5.25, 29.13], [-6.25, 2.36, 29.14], [-7.4, 3.58, 28.3], [-4.95, 1.56, 27.94], [-7.34, 1.01, 27.73], [-4.83, 4.31, 27.29], [-3.56, 2.72, 26.27], [-6.01, 0.17, 26.53], [-7.21, 4.4, 25.65], [-4.77, 0.99, 25.4], [-8.53, 1.29, 43.46], [-11.6, 4.28, 43.31], [-10.14, 2.68, 42.39], [-12.69, 0.08, 42.41], [-8.93, 4.33, 41.65], [-11.38, 1.04, 41.33], [-8.76, 1.55, 40.84], [-11.35, 3.59, 40.6], [-9.96, 5.25, 39.76], [-12.51, 2.39, 39.74], [-8.58, 3.61, 38.93], [-11.17, 1.59, 38.54], [-8.48, 1.0, 38.3], [-11.06, 4.39, 37.91], [-9.68, 2.71, 37.1], [-12.21, 0.23, 37.1], [-13.37, 4.39, 36.28], [-10.89, 0.96, 35.83], [-13.24, 1.61, 35.72], [-10.76, 3.55, 35.26], [-9.38, 5.23, 34.45], [-11.92, 2.34, 34.45], [-13.07, 3.55, 33.64], [-10.59, 1.61, 33.18], [-12.94, 0.95, 33.07], [-10.46, 4.39, 32.62], [-9.08, 2.71, 31.8], [-11.62, 0.23, 31.8], [-12.77, 4.39, 30.99], [-10.28, 0.97, 30.57], [-12.66, 1.61, 30.43], [-10.17, 3.57, 30.0], [-8.77, 5.25, 29.18], [-11.34, 2.37, 29.18], [-12.51, 3.54, 28.34], [-10.02, 1.57, 27.98], [-12.4, 0.96, 27.78], [-9.83, 4.33, 27.41], [-8.58, 2.69, 26.49], [-11.02, 0.15, 26.63], [-11.95, 4.09, 25.82], [-9.81, 0.91, 25.41], [-13.6, 1.29, 43.46], [-1.46, 4.28, 43.31], [-15.21, 2.68, 42.39], [-2.55, 0.08, 42.41], [-14.0, 4.33, 41.65], [-1.24, 1.04, 41.33], [-13.83, 1.55, 40.84], [-1.21, 3.59, 40.6], [-15.04, 5.25, 39.76], [-2.37, 2.39, 39.74], [-13.65, 3.61, 38.93], [-1.03, 1.59, 38.54], [-13.55, 1.0, 38.3], [-0.92, 4.39, 37.91], [-14.75, 2.71, 37.1], [-2.07, 0.23, 37.1], [-3.23, 4.39, 36.28], [-0.75, 0.96, 35.83], [-3.1, 1.61, 35.72], [-0.62, 3.55, 35.26], [-14.45, 5.23, 34.45], [-1.78, 2.34, 34.45], [-2.93, 3.55, 33.64], [-0.45, 1.61, 33.18], [-2.8, 0.95, 33.07], [-0.32, 4.39, 32.62], [-14.15, 2.71, 31.8], [-1.47, 0.23, 31.8], [-2.63, 4.39, 30.99], [-0.16, 0.98, 30.59], [-2.53, 1.63, 30.34], [-0.03, 3.56, 29.96], [-13.86, 5.22, 29.18], [-1.21, 2.4, 29.12], [-2.21, 3.74, 28.21], [-15.1, 1.47, 28.03], [-2.33, 1.13, 27.63], [-14.88, 4.23, 27.25], [-13.6, 2.57, 26.46], [-1.01, 0.04, 26.69], [-2.15, 4.47, 25.6], [-15.22, 1.05, 25.46]], "largest_force_eV_per_A": 0.074}, "notes_on_the_results": {"warnings": ["YTaO₄'s bare levels, and so the dipole, are those of its partly filled plane, and may be far from a real surface's. So may the line-up, where the crystals hardly bond.", "The joined cell has rearranged, moving an atom of F in CdF₂ by 1.9 Å, and another search could end elsewhere.", "The crystals have begun to react or mix, and the values include that. These atoms have lost at least half of their shortest bonds to their own crystal, and are bonded to the other: 2 F of CdF₂ (from Cd to Y)."]}, "run_times": ["structure search with the learned potential PET-MAD and D3 (246 atoms): 1,254 s on 16 vCPUs (AMD EPYC).", "r²SCAN+rVV10 potentials and edges of a bulk crystal in our DFT code, 2 runs (3 to 12 atoms): 4 to 8 s each on 16 vCPUs (AMD EPYC).", "HSE06 band edges of a bulk crystal in our DFT code, 2 runs (3 to 12 atoms): 5 to 12 s each on 16 vCPUs (AMD EPYC).", "r²SCAN+rVV10 relaxation of a slab in our DFT code, 3 runs (120 to 246 atoms): 171 to 2,298 s each on 16 vCPUs (Intel Xeon).", "r²SCAN+rVV10 single point of a slab in our DFT code, 3 runs (120 to 246 atoms): 54 to 567 s each on 16 vCPUs (AMD EPYC)."]}